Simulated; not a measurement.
{"material": "F-43m CdSe(110) on F-43m NbRuSb(110)", "family": "junctions of semiconductors and insulators", "design": {"substrate": "NbRuSb", "film": "CdSe F-43m", "fit": 1}, "method": "One abrupt interface between two stoichiometric slabs in vacuum, at 0 K, with the film strained to the substrate. Indices are on the axes of each space group's standard setting. Each crystal was relaxed beforehand in r²SCAN+rVV10 in VASP. The learned potential PET-MAD ranked its faces and endings, and with D3 chose the arrangement, and but for magnetic metals and some other magnets set the film's thinning and inner displacements and each slab's far face, which DFT holds as they are. r²SCAN+rVV10 in our DFT code (PAW, 480 eV, dipole correction) relaxed up to 6 Å on each side of the interface, and the same atoms of each slab alone, for up to three pairs of endings. The values are those of the pair with the highest work of separation less the cost of its two cuts, which is the potential's less what the bare slabs gain in DFT. Band edges are those of the unstrained bulk crystals in HSE06, plus any spin–orbit shift from r²SCAN in VASP, lined up by the atoms' potentials in each slab's middle, and followed to the interface along any field there.", "check_against_measurements": {"summary": "The valence offsets were compared with published measurements on 103 pairs, whatever face was measured, and the conduction offsets on 40, many of them derived from measured gaps. They were 0.91 and 0.93 eV off (root mean square). Half of the valence offsets were within 0.38 eV, but 19 missed by over 1 eV, and the worst by 3.9 eV. Sorted afterwards, those with a face that is said to be made neutral by a partly filled plane, or with a warning of a field, did no better than predicting no change, and those with a gap of over 6 eV were about 1.2 eV off. The work and the dipole are unchecked. About a fifth of the library was added after this comparison: most of its magnets, ordered alloys and semimetals, every crystal of over 24 atoms, and those with Pr, Nd or a noble gas.", "properties": {"valence offset": {"bar": "missed, with a mean error in a change of 0.92 eV, against a bar of 0.35 and 1.76 for predicting no change", "least_change_taken_as_resolved": "0.95 eV"}, "conduction offset": {"bar": "missed, with a mean error in a change of 0.70 eV, against a bar of 0.35 and 1.42 for predicting no change", "least_change_taken_as_resolved": "0.95 eV"}}}, "known_limit": "Our DFT code often warns that a k-mesh, which is shifted off Γ, lacks the crystal's symmetry. For 107 bulk crystals with that warning, the HSE06 gaps were within 0.1 eV of VASP's. Its effect on the slabs is untested.", "warnings": ["Nothing tests how far the two crystals would react in time, or whether this interface could be grown. Other faces, endings or oxygen contents can give very different values."], "caution": "Some of these results are doubtful; see the notes after them.", "substrate": {"formula": "NbRuSb", "space_group": "F-43m", "lattice_lengths_A": [6.15, 6.15, 6.15], "face": "(110)", "cells_in_the_ending": 1, "outer_planes_before_relaxing": "NbRuSb, NbRuSb at 2.2 Å", "on_the_relaxed_bare_face": "each element's outermost atom lies at a depth of 0.0 Å for Sb, 0.4 Å for Ru and 0.4 Å for Nb", "hse06_gap_eV": 0.99, "r2scan_rvv10_gap_without_spin_orbit_coupling_eV": 0.56, "spin_orbit_coupling_included": true, "bare_ionisation_energy_eV": 4.67, "bare_electron_affinity_eV": 3.68}, "film": {"formula": "CdSe", "space_group": "F-43m", "lattice_lengths_A": [6.111, 6.111, 6.111], "face": "(110)", "cells_in_the_ending": 1, "outer_planes_before_relaxing": "CdSe, CdSe at 2.2 Å", "on_the_relaxed_bare_face": "each element's outermost atom lies at a depth of 0.0 Å for Se and 0.7 Å for Cd", "note": "The lattice lengths are the unstrained crystal's, and the bare levels the strained film's.", "hse06_gap_eV": 1.39, "r2scan_rvv10_gap_without_spin_orbit_coupling_eV": 1.01, "spin_orbit_coupling_included": true, "bare_ionisation_energy_eV": 6.17, "bare_electron_affinity_eV": 4.78}, "fit": "1 cell of CdSe(110) on 1 of NbRuSb(110), with [1-10] along [1-10], in 26.7 Å² and 55 atoms; the film is strained by +0.6% and +0.6% in the plane and −0.6% along its normal", "values": {"valence_offset_eV": -1.38, "conduction_offset_eV": -0.99, "work_of_separation_J_per_m2": 1.66, "shortest_distance_across_A": 2.56, "interface_dipole_eV": 0.11, "alignment": "staggered (type II), with the lower conduction edge in CdSe and the higher valence edge in NbRuSb"}, "standard_errors": {"valence_offset_eV": 0.2, "conduction_offset_eV": 0.2, "interface_dipole_eV": 0.2}, "definitions": {"valence_offset_eV": "The film's valence edge less the substrate's.", "conduction_offset_eV": "The film's conduction edge less the substrate's.", "work_of_separation_J_per_m2": "The energy to part the interface into two relaxed slabs, with the film still strained.", "shortest_distance_across_A": "The shortest distance between an atom of the substrate and one of the film.", "interface_dipole_eV": "How far joining raises the film's levels against the substrate's, from where a common vacuum level puts them.", "standard_errors": "Rough allowances for tied endings, a field in a slab, charge in r²SCAN's bands or a semimetal's gap on the k-mesh. They aren't statistical, and leave out the method's own error."}, "search": ["the learned potential PET-MAD, with D3's dispersion, relaxed 32 placings, and has a work of separation of 1.73 J/m² for this one", "NbRuSb ends, before relaxing and in one cell of its face, in NbRuSb, NbRuSb at 2.2 Å", "CdSe ends, before relaxing and in one cell of its face, in CdSe, CdSe at 2.2 Å"], "other_endings": [], "bonding": "shortest distance across 2.56 Å (Se–Ru, the film's atom first); contacts within 1.17 times their covalent radii and 0.7 Å of both atoms' shortest: Se–Ru 3.7 per nm² at 2.56 Å, Cd–Sb 3.7 per nm² at 2.78 Å, Cd–Nb 3.7 per nm² at 2.90 Å, Se–Nb 7.5 per nm² at 2.97–3.00 Å", "structure": {"cell_A": [[4.349, 0.0, 0.0], [0.0, 6.15, 0.0], [0.0, 0.0, 60.48]], "symbols": "Nb Ru Sb Nb Ru Sb Nb Ru Sb Nb Ru Sb Nb Ru Sb Nb Ru Sb Nb Ru Sb Nb Ru Sb Nb Ru Sb Nb Ru Sb Nb Ru Sb Cd Se Cd Se Cd Se Cd Se Cd Se Cd Se Cd Se Cd Se Cd Se Cd Se Cd Se", "substrate_atoms": 33, "positions_from_the_learned_potential_A": [[4.35, 0.06, 7.67], [2.18, 1.54, 7.69], [4.35, 3.19, 7.38], [2.17, 3.06, 9.63], [0.0, 4.67, 9.69], [2.17, 6.14, 9.76], [0.0, 0.01, 11.9], [2.17, 1.54, 11.9], [4.35, 3.08, 11.85], [2.17, 3.07, 14.04], [0.0, 4.61, 14.04], [2.17, 0.0, 14.04], [0.0, 0.0, 16.22], [2.17, 1.54, 16.22], [0.0, 3.07, 16.22], [2.17, 3.07, 18.39], [0.0, 4.61, 18.39], [2.17, 0.0, 18.39], [0.0, 0.0, 20.57], [2.17, 1.54, 20.57], [0.0, 3.07, 20.57], [2.17, 3.07, 22.74], [0.0, 4.61, 22.74], [2.17, 0.0, 22.74], [4.35, 0.01, 24.89], [2.17, 1.54, 24.89], [4.35, 3.08, 24.92], [2.17, 3.07, 27.08], [4.34, 4.64, 27.1], [2.17, 6.13, 27.02], [4.34, 0.02, 29.22], [2.17, 1.48, 29.11], [4.34, 3.07, 29.26], [4.28, 5.15, 52.38], [2.11, 0.21, 53.1], [2.11, 1.61, 50.89], [4.28, 3.14, 50.74], [4.28, 4.71, 48.59], [2.1, 0.09, 48.67], [2.1, 1.6, 46.5], [4.28, 3.12, 46.5], [4.28, 4.67, 44.35], [2.1, 0.05, 44.35], [2.1, 1.6, 42.2], [4.28, 3.12, 42.2], [4.28, 4.67, 40.05], [2.1, 0.05, 40.05], [2.1, 1.6, 37.9], [4.28, 3.12, 37.9], [4.29, 4.74, 35.86], [2.12, 0.08, 35.69], [2.13, 1.61, 33.54], [4.3, 3.11, 33.72], [4.31, 4.54, 31.64], [2.14, 0.17, 31.28]], "relaxed_positions_A": [[4.35, 0.06, 7.67], [2.18, 1.54, 7.69], [4.35, 3.19, 7.38], [2.17, 3.06, 9.63], [0.0, 4.67, 9.69], [2.17, 6.14, 9.76], [0.0, 0.01, 11.9], [2.17, 1.54, 11.9], [4.35, 3.08, 11.85], [2.17, 3.07, 14.04], [0.0, 4.61, 14.04], [2.17, 0.0, 14.04], [0.0, 0.0, 16.22], [2.17, 1.54, 16.22], [0.0, 3.07, 16.22], [2.17, 3.07, 18.39], [0.0, 4.61, 18.39], [2.17, 0.0, 18.39], [0.0, 0.0, 20.57], [2.17, 1.54, 20.57], [0.0, 3.07, 20.57], [2.17, 3.07, 22.74], [0.0, 4.61, 22.74], [2.17, 0.0, 22.74], [4.35, 0.01, 24.9], [2.17, 1.54, 24.9], [4.35, 3.09, 24.92], [2.17, 3.06, 27.11], [4.35, 4.64, 27.11], [2.17, 6.12, 27.03], [4.34, 0.0, 29.27], [2.17, 1.48, 29.12], [4.35, 3.05, 29.25], [4.3, 5.15, 52.42], [2.12, 0.21, 53.14], [2.12, 1.61, 50.93], [4.3, 3.14, 50.77], [4.3, 4.71, 48.62], [2.12, 0.09, 48.71], [2.12, 1.6, 46.53], [4.29, 3.12, 46.53], [4.29, 4.67, 44.38], [2.12, 0.04, 44.38], [2.12, 1.6, 42.23], [4.29, 3.12, 42.23], [4.29, 4.67, 40.09], [2.12, 0.04, 40.08], [2.12, 1.6, 37.94], [4.29, 3.12, 37.94], [4.3, 4.74, 35.86], [2.12, 0.08, 35.75], [2.13, 1.57, 33.52], [4.3, 3.08, 33.77], [4.31, 4.48, 31.64], [2.15, 0.14, 31.3]], "largest_force_eV_per_A": 0.024}, "notes_on_the_results": {"warnings": ["Alone, the slab of NbRuSb has states deep in its gap, as a face that isn't fully reconstructed does. Its bare levels, the dipole and the work may therefore be far from a real surface's, and so may the line-up where the crystals hardly bond.", "In r²SCAN's narrower gaps the two crystals' bands overlap, so charge that passes between them may make the offsets too small."]}, "run_times": ["structure search with the learned potential PET-MAD and D3 (55 atoms): 100 s on 16 vCPUs (AMD EPYC).", "r²SCAN+rVV10 potentials and edges of a bulk crystal in our DFT code, 2 runs (2 to 3 atoms): 6 to 7 s each on 16 vCPUs (Intel Xeon).", "HSE06 band edges of a bulk crystal in our DFT code, 2 runs (2 to 3 atoms): 9 to 11 s each on 16 vCPUs (AMD EPYC, Intel Xeon).", "r²SCAN+rVV10 relaxation of a slab in our DFT code, 3 runs (22 to 55 atoms): 18 to 135 s each on 16 vCPUs (AMD EPYC).", "r²SCAN+rVV10 single point of a slab in our DFT code, 3 runs (22 to 55 atoms): 16 to 162 s each on 16 vCPUs (AMD EPYC, Intel Xeon)."]}